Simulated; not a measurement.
{"series": "Wet etching by H₃PO₄ with H₃O⁺, with 3 further water molecules: Si–OSiH₃, with OH or CH₃ on the centre", "what_changes": "the number of CH₃ groups on the centre", "about": "These values are gathered from the members' own records, and the series may have further members that aren't given here. A pair of members is compared in the methods that have both. The methods disagree on it if two put it in opposite orders, each by more than any stated margin, and it's otherwise too close to tell if one is within that margin. Signs are counted likewise. A percentage is null where the mean size is within the margin. Agreement between methods doesn't show that they're right.", "quantities": [{"quantity": "the free-energy barrier at 25 °C, in kJ/mol, as the largest rise from the separate reactants, their complex or an intermediate", "methods_and_checks": ["Each cluster is a free molecule, whose name gives the bond that breaks after a dash, or as atoms 1 and 2 of its SMILES, and one step's rate isn't a film's etch rate. The functionals' values are def2-TZVPD single points by PySCF 2.15.1, in SMD water unless another continuum is named, on B3LYP-D4's structures, which a learned potential proposed, and with B3LYP-D4's vibrations. Any CCSD(T) is Psi4 1.11's DLPNO, with MP2's correction to the basis limit and ωB97M-V's solvation. The separate reactants are the cluster alone, and the etchant with its waters, each at 1 mol/L but for water, which is pure. Every method's barrier is along the path whose top is the lowest found by ωB97M-V, though it may start from a minimum beside that path, and every method's highest free energy is on that same path, which needn't be the lowest by the other methods. These calculations missed their check against measurements. ωB97M-V's barriers are 13 kJ/mol (17%) off on average for molecules in water, and order 49 of 53 clearly different pairs rightly, but its differences are about as far off as the measured ones are large. Against films' etch rates it's 27 kJ/mol (30%) off for Si, Ge and their compounds, and 44 (54%) too low for metals' oxides. It orders only 24 of 35 clear pairs of films rightly, and wrongly makes nitride faster than silica in dilute HF, and Ge slower than Si in H₂O₂.", "The etchant's parts start together, and the cost of bringing them together from a dilute bath is left out."], "members": [{"member": "Si(OH)₃–OSiH₃", "note": "Associative. Its zero leaves out the coming together of H₃PO₄ and H₃O⁺ from a dilute bath, whose free energy is +10 kJ/mol by ωB97M-V at 1 mol/L, from three waters round each. Its record lists a doubt.", "ωB97M-V": 81.1, "PBE0-D3(BJ)": 79.1, "r²SCAN-D4": 76.3, "LC-ωPBE-D3(BJ)": 81.4, "ωB97M-V in C-PCM": 102.1}, {"member": "Si(CH₃)(OH)₂–OSiH₃", "note": "Associative. Its zero leaves out the coming together of H₃PO₄ and H₃O⁺ from a dilute bath, whose free energy is +10 kJ/mol by ωB97M-V at 1 mol/L, from three waters round each.", "ωB97M-V": 89.1, "PBE0-D3(BJ)": 82.8, "r²SCAN-D4": 80.2, "LC-ωPBE-D3(BJ)": 90.2, "ωB97M-V in C-PCM": 105.6}, {"member": "Si(CH₃)₂(OH)–OSiH₃", "note": "Direct. Its zero leaves out the coming together of H₃PO₄ and H₃O⁺ from a dilute bath, whose free energy is +10 kJ/mol by ωB97M-V at 1 mol/L, from three waters round each.", "ωB97M-V": 93.7, "PBE0-D3(BJ)": 89.1, "r²SCAN-D4": 89.1, "LC-ωPBE-D3(BJ)": 93.5, "ωB97M-V in C-PCM": 98.9}, {"member": "Si(CH₃)₃–OSiH₃", "note": "Direct. Its zero leaves out the coming together of H₃PO₄ and H₃O⁺ from a dilute bath, whose free energy is +10 kJ/mol by ωB97M-V at 1 mol/L, from three waters round each.", "ωB97M-V": 98.1, "PBE0-D3(BJ)": 101.5, "r²SCAN-D4": 104.5, "LC-ωPBE-D3(BJ)": 102.7, "ωB97M-V in C-PCM": 108.6}], "agreement": {"margin": 4.0, "all methods": {"on_each_member's_sign": {"agree": 4, "disagree": 0}, "on_each_pair's_order": {"agree": 2, "disagree": 1, "too_close_to_tell": 3}}, "PBE0-D3(BJ) against ωB97M-V": {"on_each_member's_sign": {"agree": 4, "disagree": 0}, "on_each_pair's_order": {"agree": 5, "disagree": 0, "too_close_to_tell": 1}, "mean_difference": -2.38, "mean_absolute_difference_as_percent_of_the_mean_size": 4.5, "mean_absolute_difference_in_changes_between_members_as_percent_of_their_mean_size": 57.0}, "r²SCAN-D4 against ωB97M-V": {"on_each_member's_sign": {"agree": 4, "disagree": 0}, "on_each_pair's_order": {"agree": 5, "disagree": 0, "too_close_to_tell": 1}, "mean_difference": -2.97, "mean_absolute_difference_as_percent_of_the_mean_size": 6.8, "mean_absolute_difference_in_changes_between_members_as_percent_of_their_mean_size": 82.9}, "LC-ωPBE-D3(BJ) against ωB97M-V": {"on_each_member's_sign": {"agree": 4, "disagree": 0}, "on_each_pair's_order": {"agree": 5, "disagree": 0, "too_close_to_tell": 1}, "mean_difference": 1.45, "mean_absolute_difference_as_percent_of_the_mean_size": 1.7, "mean_absolute_difference_in_changes_between_members_as_percent_of_their_mean_size": 27.3}, "ωB97M-V in C-PCM against ωB97M-V": {"on_each_member's_sign": {"agree": 4, "disagree": 0}, "on_each_pair's_order": {"agree": 2, "disagree": 1, "too_close_to_tell": 3}, "mean_difference": 13.3, "mean_absolute_difference_as_percent_of_the_mean_size": 14.7, "mean_absolute_difference_in_changes_between_members_as_percent_of_their_mean_size": 96.0}}}, {"quantity": "the path's highest free energy above the separate reactants at 25 °C, in kJ/mol", "methods_and_checks": ["Each cluster is a free molecule, whose name gives the bond that breaks after a dash, or as atoms 1 and 2 of its SMILES, and one step's rate isn't a film's etch rate. The functionals' values are def2-TZVPD single points by PySCF 2.15.1, in SMD water unless another continuum is named, on B3LYP-D4's structures, which a learned potential proposed, and with B3LYP-D4's vibrations. Any CCSD(T) is Psi4 1.11's DLPNO, with MP2's correction to the basis limit and ωB97M-V's solvation. The separate reactants are the cluster alone, and the etchant with its waters, each at 1 mol/L but for water, which is pure. Every method's barrier is along the path whose top is the lowest found by ωB97M-V, though it may start from a minimum beside that path, and every method's highest free energy is on that same path, which needn't be the lowest by the other methods. These calculations missed their check against measurements. ωB97M-V's barriers are 13 kJ/mol (17%) off on average for molecules in water, and order 49 of 53 clearly different pairs rightly, but its differences are about as far off as the measured ones are large. Against films' etch rates it's 27 kJ/mol (30%) off for Si, Ge and their compounds, and 44 (54%) too low for metals' oxides. It orders only 24 of 35 clear pairs of films rightly, and wrongly makes nitride faster than silica in dilute HF, and Ge slower than Si in H₂O₂.", "The etchant's parts start together, and the cost of bringing them together from a dilute bath is left out."], "members": [{"member": "Si(OH)₃–OSiH₃", "ωB97M-V": 81.1, "PBE0-D3(BJ)": 79.1, "r²SCAN-D4": 76.3, "LC-ωPBE-D3(BJ)": 81.4, "ωB97M-V in C-PCM": 102.1}, {"member": "Si(CH₃)(OH)₂–OSiH₃", "ωB97M-V": 89.1, "PBE0-D3(BJ)": 82.8, "r²SCAN-D4": 80.2, "LC-ωPBE-D3(BJ)": 90.2, "ωB97M-V in C-PCM": 105.6}, {"member": "Si(CH₃)₂(OH)–OSiH₃", "ωB97M-V": 93.7, "PBE0-D3(BJ)": 89.1, "r²SCAN-D4": 89.1, "LC-ωPBE-D3(BJ)": 93.5, "ωB97M-V in C-PCM": 98.9}, {"member": "Si(CH₃)₃–OSiH₃", "ωB97M-V": 98.1, "PBE0-D3(BJ)": 101.5, "r²SCAN-D4": 104.5, "LC-ωPBE-D3(BJ)": 102.7, "ωB97M-V in C-PCM": 108.6}], "agreement": {"margin": 4.0, "all methods": {"on_each_member's_sign": {"agree": 4, "disagree": 0}, "on_each_pair's_order": {"agree": 2, "disagree": 1, "too_close_to_tell": 3}}, "PBE0-D3(BJ) against ωB97M-V": {"on_each_member's_sign": {"agree": 4, "disagree": 0}, "on_each_pair's_order": {"agree": 5, "disagree": 0, "too_close_to_tell": 1}, "mean_difference": -2.38, "mean_absolute_difference_as_percent_of_the_mean_size": 4.5, "mean_absolute_difference_in_changes_between_members_as_percent_of_their_mean_size": 57.0}, "r²SCAN-D4 against ωB97M-V": {"on_each_member's_sign": {"agree": 4, "disagree": 0}, "on_each_pair's_order": {"agree": 5, "disagree": 0, "too_close_to_tell": 1}, "mean_difference": -2.97, "mean_absolute_difference_as_percent_of_the_mean_size": 6.8, "mean_absolute_difference_in_changes_between_members_as_percent_of_their_mean_size": 82.9}, "LC-ωPBE-D3(BJ) against ωB97M-V": {"on_each_member's_sign": {"agree": 4, "disagree": 0}, "on_each_pair's_order": {"agree": 5, "disagree": 0, "too_close_to_tell": 1}, "mean_difference": 1.45, "mean_absolute_difference_as_percent_of_the_mean_size": 1.7, "mean_absolute_difference_in_changes_between_members_as_percent_of_their_mean_size": 27.3}, "ωB97M-V in C-PCM against ωB97M-V": {"on_each_member's_sign": {"agree": 4, "disagree": 0}, "on_each_pair's_order": {"agree": 2, "disagree": 1, "too_close_to_tell": 3}, "mean_difference": 13.3, "mean_absolute_difference_as_percent_of_the_mean_size": 14.7, "mean_absolute_difference_in_changes_between_members_as_percent_of_their_mean_size": 96.0}}}]}